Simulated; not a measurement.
{"material": "Fm-3m YB₁₂(110) on F-43m BeSe(110)", "family": "metals on semiconductors and insulators", "design": {"substrate": "BeSe", "film": "YB12", "fit": 1}, "method": "One abrupt interface between two stoichiometric slabs in vacuum, at 0 K, with the film strained to the substrate. Indices are on the axes of each space group's standard setting. Each crystal was relaxed beforehand in r²SCAN+rVV10 in VASP. The learned potential PET-MAD ranked its faces and endings, and with D3 chose the arrangement, and but for magnetic metals and some other magnets set the film's thinning and inner displacements and each slab's far face, which DFT holds as they are. r²SCAN+rVV10 in our DFT code (PAW, 480 eV, dipole correction) relaxed up to 6 Å on each side of the interface, and the same atoms of each slab alone, for up to three pairs of endings. The values are those of the pair with the highest work of separation less the cost of its two cuts, which is the potential's less what the bare slabs gain in DFT. Band edges are those of the unstrained bulk crystals in HSE06, plus any spin–orbit shift from r²SCAN in VASP, lined up by the atoms' potentials in each slab's middle, and followed to the interface along any field there.", "check_against_measurements": {"summary": "The barriers were compared with published measurements on 249 pairs, whatever face was measured and with a pair's two barriers related by its measured gap, and were 0.45 eV off for electrons and 0.53 for holes (root mean square), with the largest misses on wide gaps. Their differences between two substrates under one metal beat predicting none, though for electrons only narrowly without the gaps of over 5 eV, but those between two metals on one substrate didn't: they were 0.44 eV off against 0.38, though 70% of those measured at 0.2 eV or more had the right sign. The works were compared with those of 62 pairs, mostly from liquid drops on ceramics or glass and then raised by 28% (the median by which the solid metals' calculated surface energies exceed their liquids' measured surface tensions), and were 0.76 J/m² too high on average, most of all on nitrides, SiC and diamond, and their differences were worse than predicting none (1.04 against 0.54 J/m²). The dipole is unchecked. Where two metals' barriers were calculated to differ by 0.65 eV or more, the measured difference was typically a third of that, so a ranking of metals is the calculation's, and may not hold in real contacts. The 25 electron barriers that were calculated at 0.6 eV or less, with 1.5 eV or more for holes, were 0.5 eV too low on average. About a fifth of the library was added after this comparison: most of its magnets, ordered alloys and semimetals, every crystal of over 24 atoms, and those with Pr, Nd or a noble gas. Eleven electron barriers with those metals, seven of them Cr's, were then 0.77 eV off, or 0.43 without Cr on BN, which was 2.2 eV too low. Three more were stopped unfinished.", "properties": {"electron barrier": {"bar": "missed, with an error in a change of substrate of 0.63 eV, against a bar of 0.40 and 1.31 for predicting no change", "least_change_taken_as_resolved": "0.65 eV"}, "hole barrier": {"bar": "missed, with an error in a change of substrate of 0.80 eV, against a bar of 0.40 and 1.71 for predicting no change", "least_change_taken_as_resolved": "0.8 eV"}}, "failed": {"a barrier's change between two metals on one substrate": "an error of 0.44 eV, against a bar of 0.40 and 0.38 for predicting no change", "work of separation": "an error in a change of 1.04 J/m², against a bar of 0.45 and 0.54 for predicting no change"}}, "known_limit": "Against measurements of liquid metals on crystals with a gap, this method's works of separation did worse than predicting no change. They are those of ideal, clean faces, and can be many times the measured ones, above all on diamond, SiC and nitrides. Our DFT code often warns that a k-mesh, which is shifted off Γ, lacks the crystal's symmetry. For 107 bulk crystals with that warning, the HSE06 gaps were within 0.1 eV of VASP's. Its effect on the slabs is untested.", "warnings": ["Nothing tests how far the two crystals would react in time, or whether this interface could be grown. Other faces, endings or oxygen contents can give very different values."], "substrate": {"formula": "BeSe", "space_group": "F-43m", "lattice_lengths_A": [5.156, 5.156, 5.156], "face": "(110)", "cells_in_the_ending": 1, "outer_planes_before_relaxing": "BeSe, BeSe at 1.8 Å", "on_the_relaxed_bare_face": "each element's outermost atom lies at a depth of 0.0 Å for Se and 0.5 Å for Be", "hse06_gap_eV": 3.34, "r2scan_rvv10_gap_without_spin_orbit_coupling_eV": 3.06, "spin_orbit_coupling_included": true, "bare_ionisation_energy_eV": 6.39, "bare_electron_affinity_eV": 3.05}, "film": {"formula": "YB12", "space_group": "Fm-3m", "lattice_lengths_A": [7.488, 7.488, 7.488], "face": "(110)", "cells_in_the_ending": 1, "outer_planes_before_relaxing": "B₅, B₅ at 0.9 Å, YB₂ at 1.8 Å, B₅ at 2.7 Å", "on_the_relaxed_bare_face": "each element's outermost atom lies at a depth of 0.0 Å for B and 1.8 Å for Y", "note": "The lattice lengths are the unstrained crystal's, and the bare levels the strained film's.", "bare_work_function_eV": 5.49}, "fit": "1 cell of YB₁₂(110) on 2 of BeSe(110), with [1-10] along [001], in 37.6 Å² and 92 atoms; the film is strained by −2.6% and −2.6% in the plane and +0.5% along its normal", "values": {"electron_barrier_eV": 1.44, "hole_barrier_eV": 1.89, "work_of_separation_J_per_m2": 1.56, "shortest_distance_across_A": 1.97, "interface_dipole_eV": 0.99}, "standard_errors": {}, "definitions": {"electron_barrier_eV": "The substrate's conduction edge less the Fermi level.", "hole_barrier_eV": "The Fermi level less the substrate's valence edge.", "work_of_separation_J_per_m2": "The energy to part the interface into two relaxed slabs, with the film still strained.", "shortest_distance_across_A": "The shortest distance between an atom of the substrate and one of the film.", "interface_dipole_eV": "How far joining raises the film's levels against the substrate's, from where a common vacuum level puts them."}, "search": ["the learned potential PET-MAD, with D3's dispersion, relaxed 30 placings of 3 pairs of endings, and has a work of separation of 1.84 J/m² for this one", "BeSe ends, before relaxing and in one cell of its face, in BeSe, BeSe at 1.8 Å", "YB₁₂ ends, before relaxing and in one cell of its face, in B₅, B₅ at 0.9 Å, YB₂ at 1.8 Å, B₅ at 2.7 Å"], "other_endings": ["in the same DFT with YB₁₂ ending in YB₂, B₅ at 0.9 Å, B₅ at 1.8 Å, YB₂ at 2.6 Å, which ranks 0.56 J/m² behind: electron barrier 1.47 eV, hole barrier 1.86 eV, dipole −1.34 eV and work of separation 1.00 J/m², with a bare work function of 3.19 eV for YB₁₂ and B–Be nearest across (its joined cell's furthest atom, of B, moved 0.87 Å)", "in the same DFT with YB₁₂ ending in B₂, B₃ at 0.9 Å, YB₂ at 1.8 Å, B₅ at 2.6 Å (the cut goes through a plane of B₅, and leaves it partly filled, with B₂), which ranks 0.95 J/m² behind: electron barrier 1.22 eV, hole barrier 2.12 eV, dipole +0.73 eV and work of separation 0.97 J/m², with a bare work function of 5.00 eV for YB₁₂ and B–Se nearest across (its joined cell's furthest atom, of B, moved 0.69 Å)"], "bonding": "shortest distance across 1.97 Å (B–Be, the film's atom first); contacts within 1.17 times their covalent radii and 0.7 Å of both atoms' shortest: B–Be 10.6 per nm² at 1.97–2.10 Å, B–Se 8.0 per nm² at 2.04–2.28 Å", "structure": {"cell_A": [[0.0, 5.156, 0.0], [-7.291, 0.0, 0.0], [0.0, 0.0, 43.2]], "symbols": "Be Se Be Se Be Se Be Se Be Se Be Se Be Se Be Se Be Se Be Se Be Se Be Se Be Se Be Se Be Se Be Se Be Se Be Se Be Se Be Se Y B B B B B B B B B B B B Y B B B B B B B B B B B B Y B B B B B B B B B B B B Y B B B B B B B B B B B B", "substrate_atoms": 40, "positions_from_the_learned_potential_A": [[-1.82, 2.21, 8.12], [-3.64, 1.21, 7.58], [-3.64, 0.01, 9.45], [-1.82, 3.87, 9.52], [-1.82, 2.57, 11.35], [-3.64, 1.28, 11.32], [-3.65, 0.0, 13.15], [-1.82, 3.87, 13.15], [-1.82, 2.58, 14.97], [-3.65, 1.29, 14.97], [-3.65, 0.0, 16.79], [-1.82, 3.87, 16.79], [-1.82, 2.58, 18.61], [-3.65, 1.29, 18.61], [-3.65, 0.0, 20.41], [-1.82, 3.88, 20.44], [-1.83, 2.47, 22.13], [-3.66, 1.3, 22.23], [-3.6, 0.07, 24.06], [-1.82, 3.81, 23.96], [-5.47, 2.21, 8.12], [-7.29, 1.21, 7.58], [-7.29, 0.01, 9.45], [-5.47, 3.87, 9.52], [-5.47, 2.57, 11.35], [-7.29, 1.28, 11.32], [-7.29, 0.0, 13.15], [-5.47, 3.87, 13.15], [-5.47, 2.58, 14.97], [-7.29, 1.29, 14.97], [-7.29, 0.0, 16.79], [-5.47, 3.87, 16.79], [-5.47, 2.58, 18.61], [-7.29, 1.29, 18.61], [-7.28, 0.0, 20.41], [-5.47, 3.87, 20.42], [-5.47, 2.6, 22.23], [-7.28, 1.31, 22.23], [-0.04, 0.08, 24.06], [-5.47, 4.01, 23.95], [-5.47, 0.29, 35.32], [-1.82, 2.07, 35.62], [-1.82, 3.65, 35.62], [-5.47, 2.88, 34.46], [-2.85, 4.56, 34.61], [-0.78, 1.16, 34.61], [-0.78, 4.56, 34.61], [-2.86, 1.16, 34.61], [-4.12, 3.74, 33.75], [-6.8, 1.99, 33.75], [-6.81, 3.74, 33.75], [-4.13, 1.99, 33.75], [-1.82, 0.29, 33.52], [-1.82, 2.86, 32.75], [-5.46, 4.58, 32.95], [-5.46, 1.14, 32.94], [-1.82, 0.28, 31.85], [-6.66, 1.97, 31.92], [-4.27, 3.75, 31.91], [-4.27, 1.97, 31.92], [-6.66, 3.75, 31.91], [-0.55, 1.16, 31.02], [-3.09, 4.57, 31.02], [-3.09, 1.16, 31.02], [-0.55, 4.57, 31.01], [-5.47, 2.86, 30.99], [-5.47, 0.29, 30.14], [-1.82, 2.05, 30.17], [-1.82, 3.73, 30.13], [-5.47, 2.83, 29.29], [-3.11, 4.61, 29.27], [-0.6, 1.2, 29.21], [-0.53, 4.61, 29.27], [-3.04, 1.2, 29.21], [-4.3, 3.76, 28.41], [-6.69, 2.01, 28.28], [-6.63, 3.76, 28.41], [-4.24, 2.01, 28.28], [-1.82, 0.24, 28.4], [-1.82, 2.8, 27.56], [-5.46, 4.52, 27.26], [-5.47, 1.03, 27.42], [-1.82, 0.41, 26.68], [-6.51, 1.93, 26.4], [-4.06, 3.63, 26.7], [-4.42, 1.93, 26.4], [-6.87, 3.63, 26.7], [-0.42, 0.93, 25.8], [-2.82, 4.46, 25.84], [-3.23, 0.92, 25.8], [-0.82, 4.47, 25.84], [-5.47, 3.27, 25.82]], "relaxed_positions_A": [[-1.82, 2.21, 8.12], [-3.64, 1.21, 7.58], [-3.64, 0.01, 9.45], [-1.82, 3.87, 9.52], [-1.82, 2.57, 11.35], [-3.64, 1.28, 11.32], [-3.65, 0.0, 13.15], [-1.82, 3.87, 13.15], [-1.82, 2.58, 14.97], [-3.65, 1.29, 14.97], [-3.65, 0.0, 16.79], [-1.82, 3.87, 16.79], [-1.82, 2.58, 18.61], [-3.65, 1.29, 18.61], [-3.66, 0.0, 20.43], [-1.82, 3.88, 20.42], [-1.82, 2.48, 22.13], [-3.65, 1.3, 22.23], [-3.57, 0.07, 24.09], [-1.82, 3.79, 23.97], [-5.47, 2.21, 8.12], [-7.29, 1.21, 7.58], [-7.29, 0.01, 9.45], [-5.47, 3.87, 9.52], [-5.47, 2.57, 11.35], [-7.29, 1.28, 11.32], [-7.29, 0.0, 13.15], [-5.47, 3.87, 13.15], [-5.47, 2.58, 14.97], [-7.29, 1.29, 14.97], [-7.29, 0.0, 16.79], [-5.47, 3.87, 16.79], [-5.47, 2.58, 18.61], [-7.29, 1.29, 18.61], [-7.28, 0.0, 20.43], [-5.47, 3.87, 20.42], [-5.47, 2.59, 22.24], [-7.28, 1.3, 22.23], [-0.07, 0.07, 24.09], [-5.47, 3.99, 23.96], [-5.47, 0.28, 35.39], [-1.82, 2.07, 35.7], [-1.82, 3.64, 35.7], [-5.47, 2.87, 34.54], [-2.86, 4.56, 34.69], [-0.78, 1.15, 34.69], [-0.79, 4.56, 34.68], [-2.86, 1.15, 34.69], [-4.12, 3.73, 33.83], [-6.8, 1.98, 33.83], [-6.81, 3.73, 33.83], [-4.13, 1.98, 33.83], [-1.82, 0.28, 33.59], [-1.82, 2.85, 32.83], [-5.47, 4.57, 33.02], [-5.47, 1.13, 33.02], [-1.82, 0.27, 31.93], [-6.66, 1.96, 32.0], [-4.27, 3.75, 31.99], [-4.27, 1.96, 31.99], [-6.66, 3.75, 31.99], [-0.55, 1.15, 31.1], [-3.09, 4.56, 31.09], [-3.09, 1.15, 31.09], [-0.55, 4.56, 31.09], [-5.47, 2.85, 31.07], [-5.47, 0.27, 30.23], [-1.82, 2.01, 30.22], [-1.82, 3.69, 30.25], [-5.47, 2.89, 29.33], [-3.05, 4.56, 29.32], [-0.54, 1.16, 29.3], [-0.59, 4.56, 29.32], [-3.1, 1.16, 29.3], [-4.23, 3.72, 28.44], [-6.63, 1.96, 28.37], [-6.7, 3.72, 28.44], [-4.3, 1.96, 28.37], [-1.82, 0.33, 28.45], [-1.82, 2.8, 27.65], [-5.47, 4.5, 27.3], [-5.47, 1.01, 27.42], [-1.82, 0.46, 26.73], [-6.53, 1.94, 26.44], [-4.05, 3.66, 26.72], [-4.4, 1.94, 26.44], [-6.89, 3.66, 26.71], [-0.45, 0.97, 25.8], [-2.8, 4.51, 25.9], [-3.19, 0.97, 25.8], [-0.85, 4.51, 25.9], [-5.47, 3.29, 25.88]], "largest_force_eV_per_A": 0.046}, "run_times": ["structure search with the learned potential PET-MAD and D3 (92 atoms): 173 s on 16 vCPUs (AMD EPYC).", "r²SCAN+rVV10 potentials and edges of a bulk crystal in our DFT code (2 atoms): 5 s on 16 vCPUs (Intel Xeon).", "HSE06 band edges of a bulk crystal in our DFT code (2 atoms): 9 s on 16 vCPUs (AMD EPYC).", "r²SCAN+rVV10 relaxation of a slab in our DFT code, 8 runs (40 to 92 atoms): 56 to 324 s each on 16 vCPUs (AMD EPYC, Intel Xeon).", "r²SCAN+rVV10 single point of a slab in our DFT code, 7 runs (40 to 92 atoms): 26 to 181 s each on 16 vCPUs (Intel Xeon)."]}